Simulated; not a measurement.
{"formula": "Ag4CdSi2S7", "space_group": "Cc", "property": "Raman spectrum", "method": {"name": "harmonic modes at Γ, from force constants, Born charges and Raman tensors by perturbation theory in r²SCAN, with Placzek's formula for a powder's areas at 532 nm and 300 K, off resonance", "program": "The DFT code, with our own scripts for the modes, their symmetries and their areas", "known_error": "In our tests on 40 insulators, half of 110 measured Raman lines were met within 1.4%, and nine in ten within 7%; the line of largest area was the one that is measured strongest in 8 of 10 crystals (whose spectra we took from memory), and no efficiency was set against a measured one."}, "notes": ["Strongest means of largest area. Widths aren't calculated, and a narrow line may stand taller.", "Only a few kinds of bond are examined in naming a mode's motion, so it may also stretch others.", "Stability away from Γ wasn't calculated.", "The remaining notes are on the crystal's structure and ground state.", "r²SCAN puts Cu's and Ag's filled d levels too high, so such a compound's gap is typically 0.6 to 1.1 eV too narrow, and can close."], "caution": "Some of these results are doubtful; see the notes after them.", "structure": {"cell": {"a": 17.219, "b": 6.712, "c": 10.566, "beta": 93.35}, "sites": [["Ag", "4a", 0, 0.1034, 0], ["Ag", "4a", 0.0675, 0.2875, 0.3618], ["Ag", "4a", 0.219, 0.3033, 0.077], ["Ag", "4a", 0.2705, 0.1688, 0.46], ["Cd", "4a", 0.426, 0.1659, 0.1719], ["Si", "4a", 0.1362, 0.1856, 0.7157], ["Si", "4a", 0.3457, 0.3276, 0.7883], ["S", "4a", 0.0475, 0.3237, 0.8185], ["S", "4a", 0.1088, 0.1121, 0.1717], ["S", "4a", 0.1591, 0.3472, 0.5535], ["S", "4a", 0.2416, 0.1769, 0.8528], ["S", "4a", 0.3173, 0.3661, 0.2633], ["S", "4a", 0.3861, 0.1952, 0.6218], ["S", "4a", 0.4312, 0.2795, 0.9381]], "relaxed_in": "r²SCAN", "starting_structure": "a guess, made by putting other elements into another crystal's structure, and relaxing or resizing it with learned potentials"}, "values": {"lines_allowed_by_symmetry": 81, "strongest_line_cm-1": 359, "strongest_line_percent_of_area": 15, "strongest_line_efficiency_1e-9_per_cm_per_sr": 430, "total_efficiency_1e-9_per_cm_per_sr": 2900, "lines": [{"frequency_cm-1": 27, "symmetry": "A′", "area_percent_of_strongest": null, "kinetic_energy_and_motion": "Ag 82%"}, {"frequency_cm-1": 29, "symmetry": "A′", "area_percent_of_strongest": null, "kinetic_energy_and_motion": "Ag 80%"}, {"frequency_cm-1": 29, "symmetry": "A″", "area_percent_of_strongest": null, "kinetic_energy_and_motion": "Ag 85%"}, {"frequency_cm-1": 31, "symmetry": "A″", "area_percent_of_strongest": null, "kinetic_energy_and_motion": "Ag 90%"}, {"frequency_cm-1": 33, "symmetry": "A′", "area_percent_of_strongest": null, "kinetic_energy_and_motion": "Ag 90%"}, {"frequency_cm-1": 33, "symmetry": "A″", "area_percent_of_strongest": null, "kinetic_energy_and_motion": "Ag 87%"}, {"frequency_cm-1": 37, "symmetry": "A″", "area_percent_of_strongest": null, "kinetic_energy_and_motion": "Ag 77%, S 18%"}, {"frequency_cm-1": 38, "symmetry": "A′", "area_percent_of_strongest": null, "kinetic_energy_and_motion": "Ag 85%"}, {"frequency_cm-1": 40, "symmetry": "A″", "area_percent_of_strongest": null, "kinetic_energy_and_motion": "Ag 67%, Cd 20%"}, {"frequency_cm-1": 43, "symmetry": "A″", "area_percent_of_strongest": null, "kinetic_energy_and_motion": "Ag 64%, Cd 23%"}, {"frequency_cm-1": 46, "symmetry": "A′", "area_percent_of_strongest": null, "kinetic_energy_and_motion": "Ag 71%, Cd 18%"}, {"frequency_cm-1": 48, "symmetry": "A′", "area_percent_of_strongest": null, "kinetic_energy_and_motion": "Ag 77%"}, {"frequency_cm-1": 49, "symmetry": "A″", "area_percent_of_strongest": null, "kinetic_energy_and_motion": "Ag 78%"}, {"frequency_cm-1": 49, "symmetry": "A″", "area_percent_of_strongest": null, "kinetic_energy_and_motion": "Ag 74%, Cd 16%"}, {"frequency_cm-1": 49, "symmetry": "A′", "area_percent_of_strongest": null, "kinetic_energy_and_motion": "Ag 70%, Cd 16%"}, {"frequency_cm-1": 54, "symmetry": "A′", "area_percent_of_strongest": 5, "kinetic_energy_and_motion": "Ag 88%"}, {"frequency_cm-1": 58, "symmetry": "A″", "area_percent_of_strongest": 8, "kinetic_energy_and_motion": "Ag 59%, Cd 27%"}, {"frequency_cm-1": 64, "symmetry": "A″", "area_percent_of_strongest": 2, "kinetic_energy_and_motion": "Ag 77%"}, {"frequency_cm-1": 66, "symmetry": "A′", "area_percent_of_strongest": 8, "kinetic_energy_and_motion": "Ag 58%, Cd 30%"}, {"frequency_cm-1": 68, "symmetry": "A″", "area_percent_of_strongest": 2, "kinetic_energy_and_motion": "Ag 76%"}, {"frequency_cm-1": 69, "symmetry": "A′", "area_percent_of_strongest": 12, "kinetic_energy_and_motion": "Ag 46%, Cd 44%"}, {"frequency_cm-1": 73, "symmetry": "A′", "area_percent_of_strongest": "<1", "kinetic_energy_and_motion": "Ag 69%, Cd 18%"}, {"frequency_cm-1": 75, "symmetry": "A″", "area_percent_of_strongest": "<1", "kinetic_energy_and_motion": "Cd 48%, Ag 37%"}, {"frequency_cm-1": 78, "symmetry": "A′", "area_percent_of_strongest": 12, "kinetic_energy_and_motion": "Ag 59%, Cd 28%"}, {"frequency_cm-1": 81, "symmetry": "A′", "area_percent_of_strongest": 1, "kinetic_energy_and_motion": "Ag 65%, Cd 21%"}, {"frequency_cm-1": 83, "symmetry": "A″", "area_percent_of_strongest": "<1", "kinetic_energy_and_motion": "Ag 76%"}, {"frequency_cm-1": 93, "symmetry": "A″", "area_percent_of_strongest": "<1", "kinetic_energy_and_motion": "Ag 62%, Cd 32%"}, {"frequency_cm-1": 124, "symmetry": "A′", "area_percent_of_strongest": 31, "kinetic_energy_and_motion": "S 51%, Ag 20%, Si 18%; stretches Ag–S"}, {"frequency_cm-1": 127, "symmetry": "A″", "area_percent_of_strongest": 20, "kinetic_energy_and_motion": "S 50%, Ag 23%; stretches Ag–S"}, {"frequency_cm-1": 144, "symmetry": "A″", "area_percent_of_strongest": 7, "kinetic_energy_and_motion": "S 61%, Si 26%"}, {"frequency_cm-1": 145, "symmetry": "A′", "area_percent_of_strongest": 17, "kinetic_energy_and_motion": "S 48%, Ag 24%, Si 19%; stretches Ag–S"}, {"frequency_cm-1": 153, "symmetry": "A′", "area_percent_of_strongest": 8, "kinetic_energy_and_motion": "S 54%, Ag 21%, Si 18%; shifts Si₂S₇ groups"}, {"frequency_cm-1": 159, "symmetry": "A″", "area_percent_of_strongest": 3, "kinetic_energy_and_motion": "S 61%, Si 21%; stretches Ag–S"}, {"frequency_cm-1": 163, "symmetry": "A′", "area_percent_of_strongest": 6, "kinetic_energy_and_motion": "S 63%, Si 24%; stretches Ag–S"}, {"frequency_cm-1": 165, "symmetry": "A″", "area_percent_of_strongest": "<1", "kinetic_energy_and_motion": "S 66%, Si 25%; stretches Ag–S"}, {"frequency_cm-1": 167, "symmetry": "A″", "area_percent_of_strongest": 10, "kinetic_energy_and_motion": "S 60%, Si 24%; stretches Ag–S"}, {"frequency_cm-1": 171, "symmetry": "A′", "area_percent_of_strongest": 17, "kinetic_energy_and_motion": "S 63%, Si 23%; stretches Ag–S"}, {"frequency_cm-1": 178, "symmetry": "A′", "area_percent_of_strongest": 25, "kinetic_energy_and_motion": "S 82%; bends Si₂S₇ groups"}, {"frequency_cm-1": 182, "symmetry": "A″", "area_percent_of_strongest": 3, "kinetic_energy_and_motion": "S 77%; bends Si₂S₇ groups"}, {"frequency_cm-1": 194, "symmetry": "A′", "area_percent_of_strongest": 22, "kinetic_energy_and_motion": "S 85%; bends Si₂S₇ groups"}, {"frequency_cm-1": 201, "symmetry": "A″", "area_percent_of_strongest": "<1", "kinetic_energy_and_motion": "S 87%; stretches Ag–S"}, {"frequency_cm-1": 206, "symmetry": "A′", "area_percent_of_strongest": 15, "kinetic_energy_and_motion": "S 82%; bends Si₂S₇ groups"}, {"frequency_cm-1": 208, "symmetry": "A″", "area_percent_of_strongest": 8, "kinetic_energy_and_motion": "S 81%; bends Si₂S₇ groups"}, {"frequency_cm-1": 212, "symmetry": "A″", "area_percent_of_strongest": 1, "kinetic_energy_and_motion": "S 87%; bends Si₂S₇ groups"}, {"frequency_cm-1": 213, "symmetry": "A′", "area_percent_of_strongest": 10, "kinetic_energy_and_motion": "S 84%; stretches Ag–S"}, {"frequency_cm-1": 226, "symmetry": "A′", "area_percent_of_strongest": 16, "kinetic_energy_and_motion": "S 86%; bends Si₂S₇ groups"}, {"frequency_cm-1": 227, "symmetry": "A″", "area_percent_of_strongest": 5, "kinetic_energy_and_motion": "S 78%; bends Si₂S₇ groups"}, {"frequency_cm-1": 233, "symmetry": "A″", "area_percent_of_strongest": 9, "kinetic_energy_and_motion": "S 89%; bends Si₂S₇ groups"}, {"frequency_cm-1": 237, "symmetry": "A′", "area_percent_of_strongest": 38, "kinetic_energy_and_motion": "S 89%; bends Si₂S₇ groups"}, {"frequency_cm-1": 240, "symmetry": "A″", "area_percent_of_strongest": "<1", "kinetic_energy_and_motion": "S 85%; bends Si₂S₇ groups"}, {"frequency_cm-1": 246, "symmetry": "A′", "area_percent_of_strongest": 13, "kinetic_energy_and_motion": "S 92%; bends Si₂S₇ groups"}, {"frequency_cm-1": 249, "symmetry": "A″", "area_percent_of_strongest": 1, "kinetic_energy_and_motion": "S 85%; bends Si₂S₇ groups"}, {"frequency_cm-1": 255, "symmetry": "A′", "area_percent_of_strongest": 57, "kinetic_energy_and_motion": "S 88%; bends Si₂S₇ groups"}, {"frequency_cm-1": 257, "symmetry": "A″", "area_percent_of_strongest": 2, "kinetic_energy_and_motion": "S 88%; bends Si₂S₇ groups"}, {"frequency_cm-1": 260, "symmetry": "A′", "area_percent_of_strongest": 8, "kinetic_energy_and_motion": "S 85%; bends Si₂S₇ groups"}, {"frequency_cm-1": 262, "symmetry": "A″", "area_percent_of_strongest": 2, "kinetic_energy_and_motion": "S 91%; bends Si₂S₇ groups"}, {"frequency_cm-1": 265, "symmetry": "A′", "area_percent_of_strongest": 24, "kinetic_energy_and_motion": "S 85%; bends Si₂S₇ groups"}, {"frequency_cm-1": 269, "symmetry": "A′", "area_percent_of_strongest": 8, "kinetic_energy_and_motion": "S 86%; bends Si₂S₇ groups"}, {"frequency_cm-1": 272, "symmetry": "A″", "area_percent_of_strongest": 12, "kinetic_energy_and_motion": "S 85%; bends Si₂S₇ groups"}, {"frequency_cm-1": 280, "symmetry": "A′", "area_percent_of_strongest": 7, "kinetic_energy_and_motion": "S 90%; bends Si₂S₇ groups"}, {"frequency_cm-1": 284, "symmetry": "A″", "area_percent_of_strongest": 9, "kinetic_energy_and_motion": "S 90%; bends Si₂S₇ groups"}, {"frequency_cm-1": 285, "symmetry": "A′", "area_percent_of_strongest": 9, "kinetic_energy_and_motion": "S 87%; bends Si₂S₇ groups"}, {"frequency_cm-1": 291, "symmetry": "A″", "area_percent_of_strongest": 13, "kinetic_energy_and_motion": "S 88%; bends Si₂S₇ groups"}, {"frequency_cm-1": 296, "symmetry": "A′", "area_percent_of_strongest": 5, "kinetic_energy_and_motion": "S 86%; bends Si₂S₇ groups"}, {"frequency_cm-1": 296, "symmetry": "A″", "area_percent_of_strongest": 3, "kinetic_energy_and_motion": "S 88%; bends Si₂S₇ groups"}, {"frequency_cm-1": 357, "symmetry": "A″", "area_percent_of_strongest": 1, "kinetic_energy_and_motion": "S 84%, Si 16%; stretches Si–S"}, {"frequency_cm-1": 359, "symmetry": "A′", "area_percent_of_strongest": 100, "kinetic_energy_and_motion": "S 82%, Si 18%; stretches Si–S"}, {"frequency_cm-1": 390, "symmetry": "A′", "area_percent_of_strongest": 9, "kinetic_energy_and_motion": "S 96%; stretches Si–S"}, {"frequency_cm-1": 390, "symmetry": "A″", "area_percent_of_strongest": 3, "kinetic_energy_and_motion": "S 96%; stretches Si–S"}, {"frequency_cm-1": 422, "symmetry": "A″", "area_percent_of_strongest": "<1", "kinetic_energy_and_motion": "S 58%, Si 42%; stretches Si–S"}, {"frequency_cm-1": 429, "symmetry": "A′", "area_percent_of_strongest": 19, "kinetic_energy_and_motion": "S 61%, Si 39%; stretches Si–S"}, {"frequency_cm-1": 468, "symmetry": "A′", "area_percent_of_strongest": 24, "kinetic_energy_and_motion": "Si 55%, S 44%; stretches Si–S"}, {"frequency_cm-1": 469, "symmetry": "A″", "area_percent_of_strongest": 3, "kinetic_energy_and_motion": "Si 58%, S 42%; stretches Si–S"}, {"frequency_cm-1": 503, "symmetry": "A′", "area_percent_of_strongest": 3, "kinetic_energy_and_motion": "Si 64%, S 36%; stretches Si–S antisymmetrically"}, {"frequency_cm-1": 511, "symmetry": "A′", "area_percent_of_strongest": 3, "kinetic_energy_and_motion": "Si 62%, S 38%; stretches Si–S antisymmetrically"}, {"frequency_cm-1": 514, "symmetry": "A″", "area_percent_of_strongest": 2, "kinetic_energy_and_motion": "Si 63%, S 37%; stretches Si–S antisymmetrically"}, {"frequency_cm-1": 524, "symmetry": "A′", "area_percent_of_strongest": 8, "kinetic_energy_and_motion": "Si 61%, S 39%; stretches Si–S antisymmetrically"}, {"frequency_cm-1": 524, "symmetry": "A″", "area_percent_of_strongest": 4, "kinetic_energy_and_motion": "Si 62%, S 38%; stretches Si–S antisymmetrically"}, {"frequency_cm-1": 539, "symmetry": "A″", "area_percent_of_strongest": "<1", "kinetic_energy_and_motion": "Si 61%, S 39%; stretches Si–S antisymmetrically"}, {"frequency_cm-1": 558, "symmetry": "A′", "area_percent_of_strongest": 4, "kinetic_energy_and_motion": "Si 63%, S 37%; stretches Si–S antisymmetrically"}, {"frequency_cm-1": 567, "symmetry": "A″", "area_percent_of_strongest": 3, "kinetic_energy_and_motion": "Si 63%, S 36%; stretches Si–S antisymmetrically"}], "optical_modes_by_where_symmetry_allows_them": {"Raman and infrared": "40A′ + 41A″"}, "mean_electronic_permittivity": 5.95}, "ground_state": {"method": "r²SCAN", "program": "dft", "energy_above_hull_meV_per_atom": 5, "magnetic_order": "none"}, "notes_on_the_results": {"notes": ["Its lines under 50 cm⁻¹ aren't counted among the strongest, in the shares or in the efficiencies. They lie close to the laser's own line, and their areas go nearly as the inverse square of an unsure frequency. As calculated, and in percent of the strongest line above 50 cm⁻¹, those areas are 25 at 27, 26 at 29, 5 at 29, 14 at 31, 37 at 33, 6 at 33, 5 at 37, 3 at 38, 12 at 40, 3 at 43, 4 at 46, 6 at 48, 8 at 49, 1 at 49 and 5 at 49 cm⁻¹.", "In the vibration at 359 cm⁻¹, with the largest move of an atom taken as 0.1 Å, the first-order changes of length include +0.02 to +0.16 Å for Si–S (2.09 to 2.26 Å long, and changing most at 2.26), −0.07 to +0.02 Å for Ag–S (2.47 to 2.76 Å long, and changing most at 2.62) and −0.03 to 0.00 Å for Cd–S (2.53 to 2.59 Å long, and changing most at 2.59).", "For the three strongest lines above 50 cm⁻¹, the sites with at least 15% of the kinetic energy are: S4 (39%) and Si1 (16%) in the A′ line at 359 cm⁻¹; S7 (24%) in the A′ line at 255 cm⁻¹; S5 (36%), S3 (22%) and S7 (16%) in the A′ line at 237 cm⁻¹. An element's sites are numbered in the structure's order.", "With a least direct gap of only 2.00 eV in r²SCAN, the Raman strengths are rough, and in our test a gap of 1.2 eV gave ZnO the wrong strongest line. They grow fast as a gap narrows, so any error in the gap shows in them, and a laser of 2.33 eV that is near the real gap, or above it, gives other strengths, by resonance.", "Polar modes are given at their transverse frequencies, with only the Raman area that is scattered within about 15 cm⁻¹ of those. Their longitudinal and oblique waves scatter at other frequencies, up to 577 cm⁻¹, and are left out of the lines, the total and the shares."]}, "run_times": {"this_property": ["r²SCAN DFPT Γ-point phonons, permittivity and Born charges with their ground state (28 atoms, 24 k-points, further k-points of its own for the field's response): 5.5 min on 16 vCPUs (AMD EPYC).", "r²SCAN DFPT Raman tensors and χ⁽²⁾ with their ground state (28 atoms, 48 k-points, 196-point k-mesh for the density and further k-points of its own for the field's response): 26 min on 16 vCPUs (Intel Xeon).", "Together these used 8.5 vCPU-hours."]}}